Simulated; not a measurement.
{"film": "amorphous In–Ga–Zn oxide (In:Ga:Zn = 1:3:2)", "defect": "an oxygen vacancy", "series": "Oxygen vacancies in amorphous In–Ga–Zn oxide (In:Ga:Zn = 1:3:2), from site to site", "method": "Plane-wave PAW DFT in our DFT code, at the one k-point (¼, ¼, ¼) and at the film's own fixed lattice. r²SCAN found the structures, with the middle of a smooth cutoff at 330 eV in the searches and then at 540 eV. HSE06, DD-PBE0 and HISS are single points at those structures, at 510 eV. DD-PBE0 has 1/ε∞ = 0.294 of exact exchange, by the film's calculated ε∞, and HISS is a double range-separated hybrid. An even number of electrons was relaxed without spin, and then tested for a lower magnetic state in r²SCAN, but in the hybrids only at saddles with a narrow gap. \"HSE06, relaxed\" is no single point, but has each structure converged again in HSE06. At each charge DFT relaxed starting structures about the site, and for a full shell that stayed there a learned potential proposed more. The lowest form at the site was taken, which needn't be the lowest in the cell. Where hops were searched, it then settled, step by step, into any lower minimum that it reaches with its electrons kept, either over less than 0.2 eV or, if that minimum is no hop away, by a way no higher than its lowest hop. Values are for the settled form unless they say otherwise. A vacancy lies at that O site of the perfect film which is left over when all O are matched to those by the least movement, so it can move while trapped electrons stay on some of the same metals. An ionised one often settles at another site, and its main level then includes that move. Annealing, which wasn't done, would let an ionised one find lower sites and the glass close up further about it, and so raise its levels. A hop moves an O or H by over 1.5 Å to another site, or changes what an H is bonded to. It keeps any trapped electrons at every minimum and saddle on its way, and in r²SCAN has a barrier back of at least 0.15 eV. Its barrier is r²SCAN's highest saddle over the start, with no zero-point energy or correction for images. Where it has several, those within 0.1 eV of that one were tested too, and some lower ones, as where its prefactor is large. Its rate adds the waiting time over any of them that lengthens the wait by a quarter or more in some method. An untested one may still be the slowest. A rate is along that one way, and counts no time in any minimum but the start. A hop's end may fall further. A single hop may be undone, so these aren't the activation energies of diffusion. Climbing-image nudged elastic bands (NEBs) ran towards the likeliest neighbouring minima. A saddle was sought at each hump, and any that converged was relaxed down both sides, until saddles, or NEBs with no hump, joined the two ends, or a few rounds had run. The lowest hops found are given, with each sort of end in turn. Rates are from harmonic transition-state theory with quantum modes and no thermal expansion, times Skodje and Truhlar's tunnelling factor for a parabolic barrier. A prefactor is one saddle's rate divided by exp(−barrier/kT), so it includes the zero-point energy, which the barrier leaves out. Every method's rate has r²SCAN's prefactor, in which any other mode within 15 cm⁻¹ of zero counts as 15. The modes are the whole cell's, at the lower cutoff. Structures and charges are r²SCAN's. In, Ga and Zn count as bonded to O within 2.65, 2.35 and 2.5 Å, and to H within 2.45, 2.2 and 2.25. A bond to O is broken or made if it passes that by 0.15 Å on both sides. Coordinates are in Å from the O, the vacant site, the H or the middle of two H.", "film's_making": "The film is modelled by 8 cubic, periodic and stoichiometric cells of 168 atoms, with no surface and no hydrogen of their own. A learned potential cooled each from a melt, at 10 K/ps from 1,900 to 700 K, at no pressure. r²SCAN relaxed the cells to zero pressure, though a cube keeps a shear stress of about 1 GPa, and aged them: it put a vacancy (neutral, and +2) or a proton at each O, or a hydride beside each metal atom, relaxed, undid that and relaxed again, and kept any form that was over 0.04 eV lower with no O–O or metal–metal bond. A wider search can still find lower ones. A sputtered or ALD film isn't made so, and its structure may differ.", "known_errors": "At 34 sites r²SCAN's search was repeated with twice the effort and another seed. Of their 50 lowest barriers, 37 stayed within 0.05 eV. The rest moved by a median of 24%, and three several-fold, mostly as the defect began in another form. At the full cutoff and with opposite finite differences, 12 hops' r²SCAN prefactors moved by 0.08 of a decade (root mean square; 20%), but the harmonic approximation itself wasn't tested. Converged again in cells eight times as large, in r²SCAN at the lower cutoff, 61 barriers moved by 0.10 eV (root mean square; 12% of their mean), and most where the defect rearranges the film widely. Nine more had saddles whose filled level lay over r²SCAN's conduction edge or within 0.3 eV of it, and at least four of those ionised. Even with their electrons kept at the defect, the nine fell by 25% on average (17% in HSE06 at those structures), and two by over 75%. At the same structures, 31 r²SCAN barriers differed in VASP by 0.05 eV (root mean square; 6%). Against the RPA at the same structures, 36 barriers of defects with H were on average 12% lower in r²SCAN, and 7 to 8% in HSE06 and DD-PBE0, while HISS's scattered by 12%. For 24 of bare vacancies, the root mean square difference was 5% in HSE06 and DD-PBE0, 10% in r²SCAN and 14% in HISS. ", "lab_check": "We found no measured barrier or rate that is known to be this defect's, so these values are unchecked. Models of films' anneals and transistors' drift that were built on like calculations have missed their tests against measurements.", "cell": {"atoms": "In12 Ga36 Zn24 O96", "side_Å": 12.82, "film's_density_g/cm³": 5.48}, "site": "cell 1, site 116 (InGa3), an O that was chosen at random, apart from its cell's others", "charges": [{"charge": "+2", "start": {"vacant_O_site_in_the_perfect_film": {"its_metals_(and_how_many_O_each_has)": "Ga at 1.86 Å (4 O), Ga at 1.87 Å (4 O), Ga at 2.19 Å (5 O), In at 2.30 Å (6 O)", "Bader_charge_e": -1.34, "electron's_potential_energy_over_the_mean_at_O_eV": -0.25}}, "search": "10 relaxations at neighbouring places, 19 NEBs and 22 saddles", "hops": [{"hop": "the vacancy moves", "saddles_on_the_way": 2, "at_the_highest": "a rearrangement on the way", "film's_change": {"furthest_move": "O by 1.54 Å", "move_over_0.5_Å": "2 O, 3 Ga and 1 Zn", "bonds_broken": "3 Ga–O and 2 Zn–O", "bonds_made": "2 Ga–O"}, "saddle": {"its_unstable_mode_moves_most": "Ga", "moving_O's_metals": "Ga at 1.79 Å (3 O), In at 2.29 Å (6 O), In at 2.34 Å (6 O)", "atoms_within_3.5_Å_of_the_moving_O_xyz": "O 0.00 0.00 0.00; Ga 1.32 -1.18 0.27; In -0.17 2.03 1.04; In 0.95 0.63 -2.05; O 2.62 -0.17 -0.60; O -0.12 2.50 -1.17; Zn -2.28 -1.35 -0.98; O -1.06 -2.78 -1.11; O -0.49 -0.46 -3.14; O 2.08 2.31 1.06; O 1.66 -2.76 0.98; O -2.15 2.58 0.51", "imaginary_wavenumber_cm⁻¹": 38}, "end": {"metals_about_the_emptied_site": "InGaZn"}, "end_over_the_start_eV": {"r²SCAN": -0.34, "HSE06": -0.4, "DD-PBE0": -0.46, "HISS": -0.56, "HSE06, relaxed": -0.4}, "barrier_eV": {"r²SCAN": 0.39, "HSE06": 0.39, "DD-PBE0": 0.38, "HISS": 0.37, "HSE06, relaxed": 0.44}, "barrier's_range_across_methods": {"eV": 0.07, "percent_of_their_mean": 18}, "zero-point_change_eV": 0.02, "other_saddles_that_slow_it": [{"over_r²SCAN's_highest_eV": {"r²SCAN": -0.1, "HSE06": -0.14, "DD-PBE0": -0.17, "HISS": -0.21}, "imaginary_wavenumber_cm⁻¹": 96, "zero-point_change_eV": 0.05, "prefactor_THz": {"100 °C": 0.85, "250 °C": 1.1, "400 °C": 1.2}}], "rates": {"100 °C": {"prefactor_THz": 2.4, "log10_of_the_rate_per_second": {"r²SCAN": 7.0, "HSE06": 7.1, "DD-PBE0": 7.2, "HISS": 7.4, "HSE06, relaxed": 6.4}, "range_in_decades": 1.0}, "250 °C": {"prefactor_THz": 3.0, "log10_of_the_rate_per_second": {"r²SCAN": 8.6, "HSE06": 8.6, "DD-PBE0": 8.8, "HISS": 8.9, "HSE06, relaxed": 8.1}, "range_in_decades": 0.7}, "400 °C": {"prefactor_THz": 3.2, "log10_of_the_rate_per_second": {"r²SCAN": 9.4, "HSE06": 9.5, "DD-PBE0": 9.6, "HISS": 9.7, "HSE06, relaxed": 9.1}, "range_in_decades": 0.6}}, "notes": ["Its rates count the other saddle given too, while the barrier and the prefactor beside them are those of r²SCAN's highest alone. A height over it is from single points at both saddles, as the search left them, with spin tested only at a narrow gap. Relaxed HSE06 takes HSE06's."]}, {"hop": "the vacancy moves", "saddles_on_the_way": 2, "at_the_highest": "a rearrangement on the way", "film's_change": {"furthest_move": "O by 1.56 Å", "move_over_0.5_Å": "4 O, 3 Ga and 1 Zn", "bonds_broken": "5 Ga–O and 1 Zn–O", "bonds_made": "1 In–O and 2 Ga–O"}, "saddle": {"its_unstable_mode_moves_most": "Ga", "moving_O's_metals": "Ga at 1.85 Å (4 O), Zn at 1.96 Å (4 O), Ga at 2.20 Å (5 O)", "atoms_within_3.5_Å_of_the_moving_O_xyz": "O 0.00 0.00 0.00; Ga -0.31 1.82 -0.07; Zn 1.85 -0.57 -0.27; Ga -1.20 -1.84 -0.10; O 0.22 -2.30 1.02; Ga 0.14 -1.15 2.46; O -2.11 1.78 0.34; O 1.18 0.36 2.68; O -1.08 -2.04 -1.87; Ga -2.50 0.46 1.57; O -2.78 -1.07 0.50; O 0.64 2.65 -1.38; O 2.69 0.81 -1.58; O 1.88 -1.77 -1.96; O 0.27 2.94 1.36; O -1.57 -0.53 2.87", "imaginary_wavenumber_cm⁻¹": 102}, "end": {"metals_about_the_emptied_site": "GaZn2"}, "end_over_the_start_eV": {"r²SCAN": 0.47, "HSE06": 0.4, "DD-PBE0": 0.36, "HISS": 0.23, "HSE06, relaxed": 0.39}, "barrier_eV": {"r²SCAN": 0.71, "HSE06": 0.74, "DD-PBE0": 0.75, "HISS": 0.76, "HSE06, relaxed": 0.74}, "barrier's_range_across_methods": {"eV": 0.04, "percent_of_their_mean": 6}, "zero-point_change_eV": 0.0, "rates": {"100 °C": {"prefactor_THz": 14.0, "log10_of_the_rate_per_second": {"r²SCAN": 3.5, "HSE06": 3.2, "DD-PBE0": 3.0, "HISS": 2.9, "HSE06, relaxed": 3.2}, "range_in_decades": 0.6}, "250 °C": {"prefactor_THz": 16.0, "log10_of_the_rate_per_second": {"r²SCAN": 6.3, "HSE06": 6.1, "DD-PBE0": 6.0, "HISS": 5.9, "HSE06, relaxed": 6.1}, "range_in_decades": 0.4}, "400 °C": {"prefactor_THz": 16.0, "log10_of_the_rate_per_second": {"r²SCAN": 7.9, "HSE06": 7.7, "DD-PBE0": 7.6, "HISS": 7.6, "HSE06, relaxed": 7.7}, "range_in_decades": 0.3}}}, {"hop": "the vacancy moves", "saddles_on_the_way": 1, "film's_change": {"furthest_move": "O by 2.04 Å", "move_over_0.5_Å": "3 O and 1 Ga", "bonds_broken": "2 Ga–O", "bonds_made": "1 In–O and 1 Ga–O"}, "saddle": {"its_unstable_mode_moves_most": "O", "moving_O's_metals": "Ga at 1.73 Å (4 O), In at 1.96 Å (6 O)", "atoms_within_3.5_Å_of_the_moving_O_xyz": "O 0.00 0.00 0.00; Ga 0.27 -0.62 1.59; In 0.08 1.22 -1.53; O -0.11 -2.39 1.60; O -0.10 -0.90 -2.75; O -2.90 -0.09 0.11; O 2.01 -0.26 2.18; O -1.14 0.09 2.82; O 2.33 1.48 -1.53; O 0.13 3.14 -0.41; Ga -2.65 0.64 1.74; O -1.95 1.78 -1.97", "imaginary_wavenumber_cm⁻¹": 121}, "end": {"metals_about_the_emptied_site": "InGa2"}, "end_over_the_start_eV": {"r²SCAN": -0.05, "HSE06": -0.09, "DD-PBE0": -0.12, "HISS": -0.16, "HSE06, relaxed": -0.1}, "barrier_eV": {"r²SCAN": 0.78, "HSE06": 0.78, "DD-PBE0": 0.77, "HISS": 0.79, "HSE06, relaxed": 0.78}, "barrier's_range_across_methods": {"eV": 0.02, "percent_of_their_mean": 2}, "zero-point_change_eV": -0.01, "rates": {"100 °C": {"prefactor_THz": 20.0, "log10_of_the_rate_per_second": {"r²SCAN": 2.8, "HSE06": 2.8, "DD-PBE0": 2.9, "HISS": 2.7, "HSE06, relaxed": 2.8}, "range_in_decades": 0.2}, "250 °C": {"prefactor_THz": 21.0, "log10_of_the_rate_per_second": {"r²SCAN": 5.8, "HSE06": 5.8, "DD-PBE0": 5.9, "HISS": 5.7, "HSE06, relaxed": 5.8}, "range_in_decades": 0.1}, "400 °C": {"prefactor_THz": 21.0, "log10_of_the_rate_per_second": {"r²SCAN": 7.5, "HSE06": 7.5, "DD-PBE0": 7.5, "HISS": 7.4, "HSE06, relaxed": 7.5}, "range_in_decades": 0.1}}}]}, {"charge": "0", "start": {"vacant_O_site_in_the_perfect_film": {"its_metals_(and_how_many_O_each_has)": "Ga at 1.86 Å (4 O), Ga at 1.87 Å (4 O), Ga at 2.19 Å (5 O), In at 2.30 Å (6 O)", "Bader_charge_e": -1.34, "electron's_potential_energy_over_the_mean_at_O_eV": -0.25}, "trapped_electrons": {"of_the_highest_filled_level": "Ga with 3 O has 18% (and gains 0.59 e), Ga with 3 O has 18% (and gains 0.61 e)", "closest_of_those_metals": "Ga–Ga at 2.51 Å, against 3.36 in the perfect film"}}, "search": "11 relaxations at neighbouring places, 10 NEBs and 12 saddles", "ionising": "It can give electrons to the conduction band. In r²SCAN the lowest such way found has its top 0.89 eV over the start. That is only an upper bound, and has no rate, since the band lies well over its true edge at this k-point.", "hops": "None with a converged saddle and its electrons trapped all the way was found within about 3.5 eV, which doesn't show that there is none."}], "note_on_the_runs": "A run of rough relaxations has up to four, with the time of all and the steps of the longest.", "run_times": ["rough r²SCAN relaxations of a search, in our DFT code, 6 runs (167 atoms): 16 to 33 s each on one H200.", "rough r²SCAN bands, with their saddles and descents, in our DFT code, 29 runs (167 atoms): 13 to 63 s each on one H200.", "r²SCAN saddle search and single point, in our DFT code, 4 runs (167 atoms): 13 to 21 s each on one H200.", "single points in HSE06, DD-PBE0, HISS, with the search for lower states, in our DFT code, 6 runs (167 atoms): 38 to 55 s each on one H200.", "HSE06 saddle search and single point, in our DFT code, 3 runs (167 atoms): 32 to 56 s each on one H200.", "r²SCAN relaxation and single point, in our DFT code, 3 runs (167 atoms): 12 to 16 s each on one H200.", "HSE06 relaxation and single point, in our DFT code, 3 runs (167 atoms): 24 to 28 s each on one H200.", "the whole cell's rough r²SCAN force constants, by finite differences, in our DFT code, 4 runs (167 atoms): 162 to 185 s each on one H200.", "the whole cell's rough r²SCAN force constants, by finite differences, in our DFT code (167 atoms): 183 s on one H100.", "single points in r²SCAN, HSE06, DD-PBE0, HISS, with the search for lower states, in our DFT code, 2 runs (167 atoms): 40 to 43 s each on one H100."]}